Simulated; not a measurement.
{"formula": "Cs2NiVSe4", "space_group": "C2/c", "property": "effective masses", "method": {"name": "r²SCAN+rVV10 without spin–orbit coupling or phonons, as the bare bands' conductivity masses, averaged over each edge's carriers at 300 K", "program": "The DFT code and BoltzTraP2 26.3.1"}, "notes": ["A carrier's mass is the harmonic mean over directions.", "The distance to the next band is the least at one k-point, among the states within 0.1 eV of the edge.", "The moments are held in their order, which a real crystal may have lost at 300 K. Another order, even of nearly the same energy, can halve or double a heavy mass.", "Values are capped at 50 mₑ. A heavier mass is only rough, and the interpolation's noise can make it far too light.", "Coordinates of k are in the reciprocal axes of the conventional cell.", "The remaining notes are on the crystal's structure and ground state.", "r²SCAN's large moments can open a gap in a chalcogenide or pnictide of Fe, Co or Ni that is really a metal, as FeSe is, though a real gap may also be over twice as wide.", "r²SCAN+rVV10 can choose the wrong magnetic order, or give one to a crystal that really has none."], "caution": "Some of these results are doubtful; see the notes after them.", "values": {"electron_mass_mₑ": 14, "electron_masses_by_direction_mₑ": {"along b": 5.7, "along a": 31, "normal to the ab plane": "over 50"}, "electron_density_of_states_mass_mₑ": 10, "effective_density_of_conduction_states_at_300_K_per_cm3": 8.1e+20, "conduction_bottom_at": "zone-boundary point k = (1, 0, −0.5)", "distance_to_the_next_conduction_band_of_its_spin_eV": 0.39, "hole_mass_mₑ": 5.3, "hole_masses_by_direction_mₑ": {"along b": 1.9, "along a": 44, "normal to the ab plane": "over 50"}, "hole_density_of_states_mass_mₑ": 7.5, "effective_density_of_valence_states_at_300_K_per_cm3": 5.2e+20, "valence_top_at": "zone-boundary point k = (0.5, 0.5, −0.5)", "distance_to_the_next_valence_band_of_its_spin_eV": 0.21}, "structure": {"cell": {"a": 14.535, "b": 5.567, "c": 13.568, "beta": 116.96}, "sites": [["Cs", "8f", 0.1785, 0.2486, 0.096], ["Ni", "4e", 0, 0.012, 0.25], ["V", "4e", 0, 0.4995, 0.25], ["Se", "8f", 0.0609, 0.2536, 0.6563], ["Se", "8f", 0.132, 0.2626, 0.3717]], "relaxed_in": "r²SCAN+rVV10", "starting_structure": "a guess, made by putting other elements into another crystal's structure, and relaxing or resizing it with learned potentials"}, "ground_state": {"method": "r²SCAN+rVV10", "program": "dft", "energy_above_hull_meV_per_atom": 0, "magnetic_order": "antiferromagnetic"}, "notes_on_the_results": {"notes": ["Electrons, whose edge lies at the zone-boundary point k = (1, 0, −0.5): 5.66 mₑ along b, 31.4 along a and 330 normal to the ab plane, with a harmonic mean of 14.2. Their density-of-states mass, with all bands and valleys, is 10.1 mₑ. At the edge's own wavevector, the next band of its spin lies 0.52 eV higher. Among the states within 0.1 eV of the edge, that vertical distance falls to about 0.39 eV.", "Holes, whose edge lies at the zone-boundary point k = (0.5, 0.5, −0.5): 1.86 mₑ along b, 44.3 along a and 390 normal to the ab plane, with a harmonic mean of 5.33. Their density-of-states mass, with all bands and valleys, is 7.52 mₑ. At the edge's own wavevector, the next band of its spin lies 0.27 eV lower. Among the states within 0.1 eV of the edge, that vertical distance falls to about 0.21 eV.", "HSE06 puts the conduction bottom at Γ, so the electrons' masses may differ from these.", "The gap of these bands, 0.49 eV, is well under HSE06's, 1.74, but HSE06 can overstate the gaps of such compounds, so either may be the nearer.", "The real crystal may be a metal, without these band edges.", "The remaining notes are on the crystal's structure and ground state.", "The crystal's relaxation began in space group Fddd with 16 atoms in the primitive cell, and didn't keep that symmetry."], "on_the_method": {"known_error": "We have no test on magnets or on bands as narrow as its electrons' and holes', whose masses depend strongly on the functional, and whose real carriers often hop as small polarons."}}, "run_times": {"this_property": ["r²SCAN+rVV10 single point with band energies, 4 runs (16 atoms, 100 k-points, spin-polarised): from 1.8 min (bands at 71 k-points) to 7.7 min (bands at 320 k-points) on 16 vCPUs (Intel Xeon), summing to 18 min.", "BoltzTraP2, band interpolation and Boltzmann transport (16 atoms, 10 bands, 331 irreducible k-points): 3 s on 4 vCPUs (AMD EPYC).", "Together these used 4.8 vCPU-hours."]}}